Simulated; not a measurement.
{"material": "Pa-3 PtP₂(110) on P6₃/mmc WS₂(0001)", "family": "junctions of semiconductors and insulators", "design": {"substrate": "WS2", "film": "PtP2", "fit": 1}, "method": "One abrupt interface between two stoichiometric slabs in vacuum, at 0 K, with the film strained to the substrate. Indices are on the axes of each space group's standard setting. Each crystal was relaxed beforehand in r²SCAN+rVV10 in VASP. The learned potential PET-MAD ranked its faces and endings, and with D3 chose the arrangement, and but for magnetic metals and some other magnets set the film's thinning and inner displacements and each slab's far face, which DFT holds as they are. r²SCAN+rVV10 in our DFT code (PAW, 480 eV, dipole correction) relaxed up to 6 Å on each side of the interface, and the same atoms of each slab alone, for up to three pairs of endings. The values are those of the pair with the highest work of separation less the cost of its two cuts, which is the potential's less what the bare slabs gain in DFT. Band edges are those of the unstrained bulk crystals in HSE06, plus any spin–orbit shift from r²SCAN in VASP, lined up by the atoms' potentials in each slab's middle, and followed to the interface along any field there.", "check_against_measurements": {"summary": "The valence offsets were compared with published measurements on 103 pairs, whatever face was measured, and the conduction offsets on 40, many of them derived from measured gaps. They were 0.91 and 0.93 eV off (root mean square). Half of the valence offsets were within 0.38 eV, but 19 missed by over 1 eV, and the worst by 3.9 eV. Sorted afterwards, those with a face that is said to be made neutral by a partly filled plane, or with a warning of a field, did no better than predicting no change, and those with a gap of over 6 eV were about 1.2 eV off. The work and the dipole are unchecked. About a fifth of the library was added after this comparison: most of its magnets, ordered alloys and semimetals, every crystal of over 24 atoms, and those with Pr, Nd or a noble gas.", "properties": {"valence offset": {"bar": "missed, with a mean error in a change of 0.92 eV, against a bar of 0.35 and 1.76 for predicting no change", "least_change_taken_as_resolved": "0.95 eV"}, "conduction offset": {"bar": "missed, with a mean error in a change of 0.70 eV, against a bar of 0.35 and 1.42 for predicting no change", "least_change_taken_as_resolved": "0.95 eV"}}}, "warnings": ["Nothing tests how far the two crystals would react in time, or whether this interface could be grown. Other faces, endings or oxygen contents can give very different values."], "caution": "Some of these results are doubtful; see the notes after them.", "substrate": {"formula": "WS2", "space_group": "P6_3/mmc", "lattice_lengths_A": [3.167, 3.167, 12.419], "face": "(0001)", "cells_in_the_ending": 1, "outer_planes_before_relaxing": "S, W at 1.6 Å", "on_the_relaxed_bare_face": "each element's outermost atom lies at a depth of 0.0 Å for S and 1.6 Å for W", "hse06_gap_eV": 1.5, "r2scan_rvv10_gap_without_spin_orbit_coupling_eV": 1.11, "spin_orbit_coupling_included": true, "bare_ionisation_energy_eV": 5.45, "bare_electron_affinity_eV": 3.95}, "film": {"formula": "PtP2", "space_group": "Pa-3", "lattice_lengths_A": [5.713, 5.713, 5.713], "face": "(110)", "cells_in_the_ending": 1, "outer_planes_before_relaxing": "P, Pt₂P₂ at 0.9 Å, P₂ at 1.9 Å, Pt₂P₂ at 2.9 Å (the cut goes through a plane of P₂, and leaves it partly filled, with P)", "on_the_relaxed_bare_face": "each element's outermost atom lies at a depth of 0.0 Å for P and 1.1 Å for Pt", "note": "The lattice lengths are the unstrained crystal's, and the bare levels the strained film's.", "hse06_gap_eV": 1.76, "r2scan_rvv10_gap_without_spin_orbit_coupling_eV": 1.41, "spin_orbit_coupling_included": true, "bare_ionisation_energy_eV": 5.82, "bare_electron_affinity_eV": 4.06}, "fit": "2 cells of PtP₂(110) on 10 of WS₂(0001), with [001] along [1-100], in 86.9 Å² and 252 atoms; the film is strained by −2.0% and −4.0% in the plane and +1.9% along its normal", "values": {"valence_offset_eV": -0.29, "conduction_offset_eV": -0.03, "work_of_separation_J_per_m2": 0.31, "shortest_distance_across_A": 2.92, "interface_dipole_eV": 0.08, "alignment": "between types I and II, as the two conduction edges are nearly level"}, "standard_errors": {}, "definitions": {"valence_offset_eV": "The film's valence edge less the substrate's.", "conduction_offset_eV": "The film's conduction edge less the substrate's.", "work_of_separation_J_per_m2": "The energy to part the interface into two relaxed slabs, with the film still strained.", "shortest_distance_across_A": "The shortest distance between an atom of the substrate and one of the film.", "interface_dipole_eV": "How far joining raises the film's levels against the substrate's, from where a common vacuum level puts them."}, "search": ["the learned potential PET-MAD, with D3's dispersion, relaxed 32 placings, and has a work of separation of 0.47 J/m² for this one", "WS₂ ends, before relaxing and in one cell of its face, in S, W at 1.6 Å", "PtP₂ ends, before relaxing and in one cell of its face, in P, Pt₂P₂ at 0.9 Å, P₂ at 1.9 Å, Pt₂P₂ at 2.9 Å (the cut goes through a plane of P₂, and leaves it partly filled, with P)"], "other_endings": [], "bonding": "shortest distance across 2.92 Å (P–S, the film's atom first); contacts within 1.17 times their covalent radii and 0.7 Å of both atoms' shortest: none", "structure": {"cell_A": [[0.0, 5.486, 0.0], [-15.837, 0.0, 0.0], [0.0, 0.0, 60.48]], "symbols": "S W S S W S S W S S W S S W S S W S S W S S W S S W S S W S S W S S W S S W S S W S S W S S W S S W S S W S S W S S W S S W S S W S S W S S W S S W S S W S S W S S W S S W S S W S S W S S W S S W S S W S S W S S W S S W S S W S S W S S W S P Pt Pt P P P P Pt Pt P P P P Pt Pt P P P P Pt Pt P P P P Pt Pt P P P P Pt Pt P P P P Pt Pt P P P P Pt Pt P P P P Pt Pt P P P P Pt Pt P P P P Pt Pt P P P P Pt Pt P P P P Pt Pt P P P P Pt Pt P P P P Pt Pt P P P P Pt Pt P P P P Pt Pt P P P P Pt Pt P P P P Pt Pt P P P P Pt Pt P P P P Pt Pt P P P P Pt Pt P P P", "substrate_atoms": 120, "positions_from_the_learned_potential_A": [[-11.08, 0.91, 7.21], [-12.67, 1.83, 8.77], [-11.09, 0.91, 10.33], [-12.67, 1.83, 13.38], [-11.09, 0.91, 14.94], [-12.67, 1.83, 16.51], [-11.09, 0.91, 19.59], [-12.67, 1.83, 21.15], [-11.09, 0.91, 22.72], [-12.65, 5.48, 25.7], [-11.08, 4.59, 27.3], [-12.69, 5.49, 28.85], [-12.67, 3.66, 7.21], [-14.25, 4.57, 8.77], [-12.67, 3.66, 10.33], [-14.25, 4.57, 13.38], [-12.67, 3.66, 14.94], [-14.25, 4.57, 16.51], [-12.67, 3.66, 19.59], [-14.25, 4.57, 21.15], [-12.67, 3.66, 22.72], [-14.24, 2.73, 25.69], [-12.67, 1.81, 27.27], [-14.25, 2.74, 28.8], [-7.92, 0.91, 7.21], [-9.5, 1.83, 8.77], [-7.92, 0.91, 10.33], [-9.5, 1.83, 13.38], [-7.92, 0.91, 14.94], [-9.5, 1.83, 16.51], [-7.92, 0.91, 19.59], [-9.5, 1.83, 21.15], [-7.92, 0.91, 22.72], [-9.48, 5.48, 25.74], [-7.92, 4.58, 27.34], [-9.53, 0.01, 28.92], [-9.5, 3.66, 7.21], [-11.09, 4.57, 8.77], [-9.5, 3.66, 10.33], [-11.09, 4.57, 13.38], [-9.5, 3.66, 14.94], [-11.09, 4.57, 16.51], [-9.5, 3.66, 19.59], [-11.09, 4.57, 21.15], [-9.5, 3.66, 22.72], [-11.06, 2.74, 25.73], [-9.48, 1.81, 27.31], [-11.09, 2.74, 28.79], [-4.75, 0.91, 7.21], [-6.34, 1.83, 8.77], [-4.75, 0.91, 10.33], [-6.33, 1.83, 13.38], [-4.75, 0.91, 14.94], [-6.33, 1.83, 16.51], [-4.75, 0.91, 19.59], [-6.33, 1.83, 21.15], [-4.75, 0.91, 22.72], [-6.34, 5.47, 25.76], [-4.75, 4.58, 27.33], [-6.32, 5.47, 28.93], [-6.33, 3.66, 7.21], [-7.92, 4.57, 8.77], [-6.33, 3.66, 10.33], [-7.92, 4.57, 13.38], [-6.33, 3.66, 14.94], [-7.92, 4.57, 16.51], [-6.33, 3.66, 19.59], [-7.92, 4.57, 21.15], [-6.33, 3.66, 22.72], [-7.91, 2.75, 25.76], [-6.35, 1.8, 27.32], [-7.92, 2.74, 28.87], [-1.58, 0.91, 7.21], [-3.17, 1.83, 8.77], [-1.58, 0.91, 10.33], [-3.17, 1.83, 13.38], [-1.58, 0.91, 14.94], [-3.17, 1.83, 16.51], [-1.58, 0.91, 19.59], [-3.17, 1.83, 21.15], [-1.58, 0.91, 22.72], [-3.17, 5.47, 25.74], [-1.58, 4.57, 27.29], [-3.13, 0.02, 28.88], [-3.17, 3.66, 7.21], [-4.75, 4.57, 8.77], [-3.17, 3.66, 10.33], [-4.75, 4.57, 13.38], [-3.17, 3.66, 14.94], [-4.75, 4.57, 16.51], [-3.17, 3.66, 19.59], [-4.75, 4.57, 21.15], [-3.17, 3.66, 22.72], [-4.77, 2.74, 25.75], [-3.15, 1.82, 27.29], [-4.75, 2.72, 28.82], [-14.25, 0.91, 7.21], [-0.0, 1.83, 8.77], [-14.25, 0.91, 10.33], [-0.0, 1.83, 13.38], [-14.25, 0.91, 14.94], [-0.0, 1.83, 16.51], [-14.25, 0.91, 19.59], [-0.0, 1.83, 21.15], [-14.25, 0.91, 22.72], [-0.0, 5.47, 25.7], [-14.25, 4.57, 27.26], [-15.81, 5.48, 28.84], [-15.84, 3.66, 7.21], [-1.58, 4.57, 8.77], [-15.84, 3.66, 10.33], [-1.58, 4.57, 13.38], [-0.0, 3.66, 14.94], [-1.58, 4.57, 16.51], [-0.0, 3.66, 19.59], [-1.58, 4.57, 21.15], [-0.0, 3.66, 22.72], [-1.58, 2.74, 25.72], [-15.82, 1.81, 27.26], [-1.56, 2.73, 28.84], [-13.34, 2.03, 53.27], [-10.36, 5.33, 52.22], [-14.02, 5.48, 52.23], [-9.5, 3.2, 52.51], [-11.32, 1.97, 52.25], [-14.15, 3.25, 51.56], [-8.25, 0.47, 51.39], [-12.26, 2.64, 50.17], [-8.3, 2.61, 50.41], [-13.12, 0.49, 50.2], [-11.37, 4.77, 50.26], [-8.28, 4.78, 49.51], [-10.23, 2.04, 49.15], [-14.25, 5.37, 48.23], [-10.25, 5.37, 48.25], [-13.37, 3.22, 48.2], [-7.24, 2.05, 48.27], [-10.26, 3.21, 47.34], [-12.24, 0.47, 47.09], [-8.28, 2.63, 46.19], [-12.24, 2.63, 46.19], [-9.18, 0.47, 46.19], [-7.39, 4.78, 46.19], [-12.24, 4.78, 45.29], [-14.22, 2.04, 45.03], [-10.26, 5.37, 44.13], [-14.22, 5.37, 44.13], [-9.37, 3.21, 44.13], [-11.16, 2.05, 44.13], [-14.22, 3.21, 43.23], [-8.29, 0.47, 42.98], [-12.24, 2.63, 42.07], [-8.28, 2.63, 42.07], [-13.14, 0.47, 42.07], [-11.35, 4.78, 42.07], [-8.28, 4.78, 41.17], [-10.26, 2.04, 40.92], [-14.22, 5.37, 40.01], [-10.26, 5.37, 40.01], [-13.32, 3.21, 40.01], [-7.2, 2.05, 40.01], [-10.26, 3.21, 39.11], [-12.24, 0.47, 38.86], [-8.28, 2.63, 37.95], [-12.24, 2.63, 37.95], [-9.18, 0.47, 37.95], [-7.39, 4.78, 37.95], [-12.24, 4.78, 37.05], [-14.22, 2.04, 36.8], [-10.24, 5.38, 35.89], [-14.23, 5.37, 35.88], [-9.33, 3.21, 35.87], [-11.13, 2.04, 35.92], [-14.25, 3.21, 34.99], [-8.27, 0.46, 34.63], [-12.24, 2.63, 33.93], [-8.25, 2.65, 33.74], [-13.13, 0.49, 33.85], [-11.36, 4.79, 33.89], [-8.26, 4.79, 32.75], [-10.3, 1.96, 32.61], [-14.21, 5.43, 31.9], [-10.4, 5.29, 31.84], [-13.34, 3.3, 31.94], [-7.02, 2.06, 31.7], [-11.23, 3.29, 31.13], [-5.43, 2.03, 53.27], [-2.44, 5.33, 52.22], [-6.1, 5.48, 52.23], [-1.58, 3.2, 52.51], [-3.4, 1.97, 52.25], [-6.23, 3.25, 51.56], [-0.33, 0.47, 51.39], [-4.34, 2.64, 50.17], [-0.38, 2.61, 50.41], [-5.2, 0.49, 50.2], [-3.45, 4.77, 50.26], [-0.36, 4.78, 49.51], [-2.31, 2.04, 49.15], [-6.33, 5.37, 48.23], [-2.33, 5.37, 48.25], [-5.45, 3.22, 48.2], [-15.16, 2.05, 48.27], [-2.35, 3.21, 47.34], [-4.33, 0.47, 47.09], [-0.36, 2.63, 46.19], [-4.32, 2.63, 46.19], [-1.26, 0.47, 46.19], [-15.3, 4.78, 46.19], [-4.32, 4.78, 45.29], [-6.3, 2.04, 45.03], [-2.35, 5.37, 44.13], [-6.3, 5.37, 44.13], [-1.45, 3.21, 44.13], [-3.24, 2.05, 44.13], [-6.3, 3.21, 43.23], [-0.37, 0.47, 42.98], [-4.32, 2.63, 42.07], [-0.36, 2.63, 42.07], [-5.22, 0.47, 42.07], [-3.43, 4.78, 42.07], [-0.36, 4.78, 41.17], [-2.34, 2.04, 40.92], [-6.31, 5.37, 40.01], [-2.34, 5.37, 40.01], [-5.41, 3.21, 40.01], [-15.12, 2.05, 40.01], [-2.35, 3.21, 39.11], [-4.33, 0.47, 38.86], [-0.36, 2.63, 37.95], [-4.32, 2.63, 37.95], [-1.26, 0.47, 37.95], [-15.3, 4.78, 37.95], [-4.32, 4.78, 37.05], [-6.3, 2.04, 36.8], [-2.32, 5.37, 35.92], [-6.32, 5.37, 35.89], [-1.42, 3.21, 35.89], [-3.2, 2.04, 35.96], [-6.33, 3.22, 35.01], [-0.37, 0.46, 34.66], [-4.31, 2.62, 34.01], [-0.37, 2.64, 33.78], [-5.21, 0.49, 33.88], [-3.45, 4.77, 33.96], [-0.44, 4.77, 32.79], [-2.4, 1.98, 32.68], [-6.15, 5.43, 31.87], [-2.58, 5.29, 31.9], [-5.25, 3.31, 31.96], [-15.11, 2.04, 31.67], [-3.2, 3.21, 31.06]], "relaxed_positions_A": [[-11.08, 0.91, 7.21], [-12.67, 1.83, 8.77], [-11.09, 0.91, 10.33], [-12.67, 1.83, 13.38], [-11.09, 0.91, 14.94], [-12.67, 1.83, 16.51], [-11.09, 0.91, 19.59], [-12.67, 1.83, 21.15], [-11.09, 0.91, 22.72], [-12.67, 5.34, 25.74], [-11.06, 4.43, 27.28], [-12.62, 5.35, 28.87], [-12.67, 3.66, 7.21], [-14.25, 4.57, 8.77], [-12.67, 3.66, 10.33], [-14.25, 4.57, 13.38], [-12.67, 3.66, 14.94], [-14.25, 4.57, 16.51], [-12.67, 3.66, 19.59], [-14.25, 4.57, 21.15], [-12.67, 3.66, 22.72], [-14.26, 2.61, 25.76], [-12.65, 1.69, 27.27], [-14.18, 2.6, 28.89], [-7.92, 0.91, 7.21], [-9.5, 1.83, 8.77], [-7.92, 0.91, 10.33], [-9.5, 1.83, 13.38], [-7.92, 0.91, 14.94], [-9.5, 1.83, 16.51], [-7.92, 0.91, 19.59], [-9.5, 1.83, 21.15], [-7.92, 0.91, 22.72], [-9.46, 5.34, 25.73], [-7.9, 4.44, 27.32], [-9.5, -0.13, 28.86], [-9.5, 3.66, 7.21], [-11.09, 4.57, 8.77], [-9.5, 3.66, 10.33], [-11.09, 4.57, 13.38], [-9.5, 3.66, 14.94], [-11.09, 4.57, 16.51], [-9.5, 3.66, 19.59], [-11.09, 4.57, 21.15], [-9.5, 3.66, 22.72], [-11.07, 2.6, 25.7], [-9.47, 1.69, 27.26], [-11.06, 2.58, 28.78], [-4.75, 0.91, 7.21], [-6.34, 1.83, 8.77], [-4.75, 0.91, 10.33], [-6.33, 1.83, 13.38], [-4.75, 0.91, 14.94], [-6.33, 1.83, 16.51], [-4.75, 0.91, 19.59], [-6.33, 1.83, 21.15], [-4.75, 0.91, 22.72], [-6.28, 5.36, 25.8], [-4.73, 4.45, 27.39], [-6.35, 5.36, 28.93], [-6.33, 3.66, 7.21], [-7.92, 4.57, 8.77], [-6.33, 3.66, 10.33], [-7.92, 4.57, 13.38], [-6.33, 3.66, 14.94], [-7.92, 4.57, 16.51], [-6.33, 3.66, 19.59], [-7.92, 4.57, 21.15], [-6.33, 3.66, 22.72], [-7.86, 2.62, 25.74], [-6.32, 1.7, 27.35], [-7.93, 2.61, 28.87], [-1.58, 0.91, 7.21], [-3.17, 1.83, 8.77], [-1.58, 0.91, 10.33], [-3.17, 1.83, 13.38], [-1.58, 0.91, 14.94], [-3.17, 1.83, 16.51], [-1.58, 0.91, 19.59], [-3.17, 1.83, 21.15], [-1.58, 0.91, 22.72], [-3.14, 5.37, 25.85], [-1.56, 4.44, 27.41], [-3.15, -0.11, 28.97], [-3.17, 3.66, 7.21], [-4.75, 4.57, 8.77], [-3.17, 3.66, 10.33], [-4.75, 4.57, 13.38], [-3.17, 3.66, 14.94], [-4.75, 4.57, 16.51], [-3.17, 3.66, 19.59], [-4.75, 4.57, 21.15], [-3.17, 3.66, 22.72], [-4.71, 2.63, 25.82], [-3.14, 1.71, 27.4], [-4.77, 2.61, 28.94], [-14.25, 0.91, 7.21], [-0.0, 1.83, 8.77], [-14.25, 0.91, 10.33], [0.0, 1.83, 13.38], [-14.25, 0.91, 14.94], [0.0, 1.83, 16.51], [-14.25, 0.91, 19.59], [0.0, 1.83, 21.15], [-14.25, 0.91, 22.72], [-0.0, 5.36, 25.81], [-14.23, 4.43, 27.33], [-15.78, 5.36, 28.94], [-15.84, 3.66, 7.21], [-1.58, 4.57, 8.77], [-15.84, 3.66, 10.33], [-1.58, 4.57, 13.38], [0.0, 3.66, 14.94], [-1.58, 4.57, 16.51], [0.0, 3.66, 19.59], [-1.58, 4.57, 21.15], [0.0, 3.66, 22.72], [-1.57, 2.63, 25.83], [-15.81, 1.7, 27.36], [-1.53, 2.61, 28.95], [-13.38, 2.25, 53.88], [-10.39, 5.55, 52.82], [-14.05, 5.7, 52.84], [-9.54, 3.42, 53.11], [-11.35, 2.19, 52.85], [-14.18, 3.47, 52.16], [-8.28, 0.69, 52.0], [-12.29, 2.86, 50.77], [-8.33, 2.83, 51.02], [-13.15, 0.71, 50.8], [-11.4, 4.99, 50.87], [-8.31, 5.0, 50.11], [-10.26, 2.26, 49.76], [-14.28, 5.59, 48.84], [-10.28, 5.59, 48.86], [-13.4, 3.44, 48.81], [-7.27, 2.27, 48.88], [-10.3, 3.43, 47.95], [-12.28, 0.69, 47.7], [-8.32, 2.85, 46.79], [-12.27, 2.85, 46.79], [-9.22, 0.69, 46.79], [-7.42, 5.0, 46.79], [-12.27, 5.0, 45.89], [-14.25, 2.26, 45.64], [-10.3, 5.59, 44.73], [-14.25, 5.59, 44.74], [-9.4, 3.43, 44.73], [-11.19, 2.27, 44.73], [-14.26, 3.43, 43.83], [-8.32, 0.69, 43.58], [-12.28, 2.85, 42.67], [-8.31, 2.85, 42.68], [-13.18, 0.69, 42.67], [-11.38, 5.0, 42.68], [-8.31, 5.0, 41.77], [-10.29, 2.26, 41.52], [-14.26, 5.59, 40.62], [-10.3, 5.59, 40.62], [-13.36, 3.43, 40.62], [-7.24, 2.27, 40.61], [-10.3, 3.43, 39.71], [-12.28, 0.69, 39.46], [-8.32, 2.85, 38.56], [-12.27, 2.85, 38.56], [-9.22, 0.69, 38.56], [-7.42, 5.0, 38.56], [-12.27, 5.0, 37.66], [-14.25, 2.26, 37.4], [-10.27, 5.6, 36.5], [-14.27, 5.59, 36.49], [-9.36, 3.43, 36.47], [-11.16, 2.27, 36.54], [-14.29, 3.43, 35.59], [-8.31, 0.68, 35.24], [-12.28, 2.85, 34.55], [-8.28, 2.86, 34.36], [-13.17, 0.73, 34.45], [-11.41, 5.01, 34.54], [-8.33, 4.99, 33.36], [-10.34, 2.25, 33.24], [-14.2, 5.61, 32.53], [-10.47, 5.52, 32.55], [-13.25, 3.49, 32.49], [-7.11, 2.23, 32.23], [-11.14, 3.46, 31.57], [-5.46, 2.25, 53.88], [-2.47, 5.55, 52.82], [-6.13, 5.7, 52.84], [-1.62, 3.42, 53.11], [-3.43, 2.19, 52.85], [-6.26, 3.47, 52.16], [-0.36, 0.69, 52.0], [-4.37, 2.86, 50.77], [-0.42, 2.83, 51.02], [-5.23, 0.71, 50.8], [-3.48, 4.99, 50.87], [-0.39, 5.0, 50.11], [-2.35, 2.26, 49.76], [-6.36, 5.59, 48.84], [-2.36, 5.59, 48.86], [-5.48, 3.44, 48.81], [-15.19, 2.27, 48.88], [-2.38, 3.43, 47.95], [-4.36, 0.69, 47.7], [-0.4, 2.85, 46.79], [-4.36, 2.85, 46.79], [-1.3, 0.69, 46.79], [-15.34, 5.0, 46.79], [-4.36, 5.0, 45.89], [-6.33, 2.26, 45.64], [-2.38, 5.59, 44.73], [-6.34, 5.59, 44.74], [-1.48, 3.43, 44.73], [-3.28, 2.27, 44.73], [-6.34, 3.43, 43.83], [-0.4, 0.69, 43.58], [-4.36, 2.85, 42.67], [-0.4, 2.85, 42.68], [-5.26, 0.69, 42.67], [-3.46, 5.0, 42.68], [-0.4, 5.0, 41.77], [-2.37, 2.26, 41.52], [-6.34, 5.59, 40.62], [-2.38, 5.59, 40.62], [-5.44, 3.43, 40.62], [-15.15, 2.27, 40.61], [-2.38, 3.43, 39.71], [-4.36, 0.69, 39.46], [-0.4, 2.85, 38.56], [-4.36, 2.85, 38.56], [-1.3, 0.69, 38.56], [-15.34, 5.0, 38.56], [-4.36, 5.0, 37.66], [-6.33, 2.26, 37.4], [-2.36, 5.59, 36.5], [-6.35, 5.59, 36.49], [-1.44, 3.42, 36.47], [-3.25, 2.26, 36.54], [-6.36, 3.43, 35.59], [-0.4, 0.67, 35.24], [-4.34, 2.84, 34.55], [-0.37, 2.85, 34.35], [-5.24, 0.71, 34.45], [-3.49, 4.99, 34.54], [-0.43, 4.97, 33.36], [-2.43, 2.2, 33.23], [-6.25, 5.6, 32.52], [-2.55, 5.46, 32.52], [-5.29, 3.47, 32.47], [-15.07, 2.24, 32.21], [-3.21, 3.33, 31.51]], "largest_force_eV_per_A": 0.024}, "notes_on_the_results": {"warnings": ["Alone, the slab of PtP₂ has states deep in its gap, as a face that isn't fully reconstructed does. Its bare levels, the dipole and the work may therefore be far from a real surface's, and so may the line-up where the crystals hardly bond.", "The joined cell has rearranged, moving an atom of S in WS₂ by 2.0 Å, and another search could end elsewhere.", "Alone, the slab of WS₂ has rearranged, moving an atom of S by 1.8 Å, much as in the joined cell. Its bare levels are that slab's, and the work is measured against it."]}, "run_times": ["structure search with the learned potential PET-MAD and D3 (252 atoms): 414 s on 16 vCPUs (AMD EPYC).", "r²SCAN+rVV10 potentials and edges of a bulk crystal in our DFT code, 2 runs (6 to 12 atoms): 4 to 7 s each on 16 vCPUs (AMD EPYC).", "HSE06 band edges of a bulk crystal in our DFT code, 2 runs (6 to 12 atoms): 7 to 10 s each on 16 vCPUs (AMD EPYC).", "r²SCAN+rVV10 relaxation of a slab in our DFT code, 4 runs (120 to 252 atoms): 160 to 4,093 s each on 16 vCPUs (Intel Xeon).", "r²SCAN+rVV10 single point of a slab in our DFT code, 3 runs (120 to 252 atoms): 95 to 810 s each on 16 vCPUs (Intel Xeon)."]}